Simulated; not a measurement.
{"reaction": "ScCl3 + SiCl2 → Sc(SiCl3)Cl2", "what": "Insertion in the gas: SiCl2 inserts into the Sc–Cl bond.", "about": "One reaction of two uncharged molecules in the gas. The first is a precursor for atomic layer or chemical vapour deposition, a fragment of one or the product of its earlier exchanges, and the other a co-reactant, etchant, by-product or radical that it may meet. Such reactions run where doses overlap, and are only analogues of those on a surface. The reaction was listed by rule, so the same pair may react faster in another way, and its molecules may never have been made. Each is taken as a monomer, though some, such as BH3 and many of Al's, dimerise. Formulas show which atoms are joined, and no multiple bonds.", "method": {"program": "PySCF 2.15.1, in Gaussian basis sets with density fitting. Elements beyond Kr have scalar-relativistic core potentials, and lighter ones no relativity.", "search": "The learned potential OrbMol-v2 searched each molecule's shapes, conformers and spins. It sought the path from random guesses with the bonds half made, and by drawing the free molecules together, and followed each saddle down on both sides. Isomers of one complex are taken to interconvert freely.", "structures": "The lowest few forms of each molecule and the lowest path's saddles were relaxed in ωB97X-D3(BJ), in def2-TZVP with def2-SVP on C and H. So were that path's intermediates, and the reactants' complex and the deepest one where the potential binds them by over 34 kJ/mol, in one whole spin. That functional also gave the harmonic vibrations (by finite differences), the dipoles, the Mayer bond orders and the Hirshfeld charges, whose free atoms are spherical, spin-restricted Hartree–Fock ones.", "energies": "Single points on those structures in def2-TZVPD, with no counterpoise correction. ωB97M-V is the main method, and each molecule has the spin that is lowest in it. Open shells are unrestricted, and so is a singlet saddle, pair's complex or molecule with a partly filled d shell, where ωB97X-D3(BJ) finds that lower. Those states were tested for stability only in that functional, from which the others start. The d⁰ molecules of Cr, Ru and Os were tested too, unless a doubt says otherwise, but are taken as open shells only where all four functionals prefer that by 8 kJ/mol or more, since exact exchange favours it. Other singlet molecules are restricted and untested. r²SCAN has no exact exchange, and usually puts barriers too low. Spin–orbit coupling is left out, but for the levels of free O, OH and halogen atoms, which are from separate first-order PBE0 runs in our DFT code.", "CCSD(T)": "On restricted Hartree–Fock orbitals with a frozen core, in def2-TZVPP, plus MP2's change on going to def2-QZVPP. It isn't extrapolated to a complete basis. Transition metals' outer s and p shells, and the d shells of Ga to Br and In to I, are correlated in these valence bases with no counterpoise correction, which overbinds their saddles and complexes (by up to 26 kJ/mol, or 39%, in a few tests in MP2).", "thermal_terms": "Ideal gases at 1 bar, of rigid rotors with unscaled harmonic vibrations, each in one conformer. The entropy of modes under about 100 cm⁻¹ is damped by Grimme's formula. All the methods share these terms.", "rates": "Transition-state theory from the free reactants over each saddle, with Eckart's tunnelling. That is in series with their meeting, as hard spheres 5 Å across, and with the products' parting, by detailed balance with such a meeting (or for a single product, with its falling apart at kT/h). They're forward rates, in the limit of high pressure, with any complex in a steady state. An error of 10 kJ/mol changes one eightfold at 300 °C. The shared entropies' error can be tenfold too, and isn't in the spread."}, "known_errors": ["Against measurements on small molecules, ωB97M-V missed three of our five marks. Its reaction enthalpies are off by 7 kJ/mol on average (8%) in 27 cases with no transition metal, which passed, and by 20 (24%) in 14 with one, which missed. Its 16 rates of abstraction are off threefold on average, which passed. Its 12 other rates are off twentyfold, and their changes between like cases by 106%, which missed. The worst are its only two of transition metals: Ti(NMe2)4 with NH3 is ten million times too slow, for no known reason, and Fe(CO)4 with H2, which changes spin, 20,000 times too fast. Its 20 activation energies are off by 7 kJ/mol (42%), which missed. In that order CCSD(T), which lacks that Ti case, is off by 6%, 16%, elevenfold, eightfold and 21%. Four more cases have no calculated rate. Nearly all the rates are of silanes and germanes, and none is of Mo, W, Ru, Rh or Ir, nor of an exchange between centres, a silylation, an addition to an oxo or a transfer of O.", "In 47 random cases with a rate, most of them small, a separate search from other random starts gave one over ten times higher in 1 (2%), by 300,000 times, and over ten times lower in 2.", "DFT refines only the potential's lowest saddle for a stage, unless that fails. "], "molecules": {"ScCl3": {"spin": "singlet", "reacting_bonds": ["Sc–Cl 2.27 Å, order 1.09"], "charges_e": ["Sc +0.70"], "dipole_D": 0.01, "symmetry_number": 6}, "SiCl2": {"spin": "singlet", "dipole_D": 0.89, "symmetry_number": 2}, "Sc(SiCl3)Cl2": {"spin": "singlet", "reacting_bonds": ["Sc–Si 2.62 Å, order 0.70", "Si–Cl 2.04 Å, order 1.24"], "charges_e": ["Sc +0.49", "Si +0.21"], "dipole_D": 1.31, "symmetry_number": 1}}, "the_parted_bond_in_the_product": "Sc–Cl 4.17 Å, order 0.03", "reaction_enthalpy_at_298_K_kJ_mol": {"ωB97M-V": -78.0, "PW6B95-D3(BJ)": -87.3, "PBE0-D3(BJ)": -98.0, "r²SCAN-D4": -97.3, "CCSD(T)": -84.4, "range": "20.0 kJ/mol, 22% of their mean size", "signs": "agree"}, "of_which_zero_point_kJ_mol": 5.1, "reaction_entropy_at_298_K_J_mol_K": -161.2, "ωB97M-V_reaction_free_energy_at_1_bar_kJ_mol": {"100 °C": -17.0, "200 °C": 0.2, "300 °C": 17.3, "400 °C": 34.3}, "paths": [{"whole_spin": "singlet", "tries": 64, "path": "The lowest found. A lower one may exist.", "stages": [{"no_barrier": "On the potential the free reactants can fall together into the product with no barrier. ωB97X-D3(BJ) single points at 19 places on that approach, from +0 to -120 kJ/mol over those molecules in their lowest spins, show none over 4 kJ/mol, though one between two of them wouldn't show, and that functional and basis tend to bind more than ωB97M-V does."}], "lowest_complexes_found": [{"what": "the reactants' complex", "enthalpy_over_the_free_reactants_at_298_K_kJ_mol": {"ωB97M-V": -119.8, "PW6B95-D3(BJ)": -124.7, "PBE0-D3(BJ)": -127.5, "r²SCAN-D4": -124.6, "range": "7.7 kJ/mol, 6% of their mean size", "signs": "agree"}, "entropy_at_298_K_J_mol_K": -162.0, "parting": ["Sc–Cl 2.44 Å, order 0.59"], "forming": ["Sc–Si 3.33 Å, order 0.04", "Si–Cl 2.35 Å, order 0.65"], "other_bonds_between_the_two": ["Sc–Cl 2.44 Å, order 0.59"], "charge_on_the_first_reactants_atoms_e": -0.07}]}], "rates": {"no_saddle": "The methods enter only by the reaction's free energy, so their agreement says nothing of the rate's error.", "°C": [100, 200, 300, 400], "log10_rate_constant_cm3_per_molecule_and_s": {"ωB97M-V": [-9.5, -9.5, -9.5, -9.5], "PW6B95-D3(BJ)": [-9.5, -9.5, -9.5, -9.4], "PBE0-D3(BJ)": [-9.5, -9.5, -9.5, -9.4], "r²SCAN-D4": [-9.5, -9.5, -9.5, -9.4], "CCSD(T)": [-9.5, -9.5, -9.5, -9.4], "range": [0.0, 0.0, 0.0, 0.1]}, "ωB97M-V_log10_chance_per_collision": [0.0, 0.0, 0.0, -0.1], "ωB97M-V_limited_at_300_°C_by": "the reactants' meeting, so this is only a ceiling, and the need to line up can make the real rate far lower"}, "doubts": ["A single product has to lose its energy in collisions, so at a reactor's low pressure the rate can be far lower, or the product may fall apart in another way."], "notes_on_the_results": {"doubts": ["In the product an atom bridges the metal and a Si (Si–Cl 2.32 Å, order 0.65), which its formula doesn't show."]}, "run_times": ["search over shapes, conformers and spins, with the learned potential OrbMol-v2, 3 runs (3 to 7 atoms): 10 to 22 s each on 4 vCPUs (AMD EPYC).", "ωB97X-D3(BJ) relaxations and vibrations, and single points in four functionals, in PySCF, 2 runs (4 to 7 atoms): 77 to 744 s each on 8 vCPUs (AMD EPYC).", "ωB97X-D3(BJ) relaxations and vibrations, and single points in four functionals, in PySCF (3 atoms): 74 s on 4 vCPUs (AMD EPYC).", "search for a reaction's path, with the learned potential OrbMol-v2 (7 atoms): 103 s on 16 vCPUs (AMD EPYC).", "ωB97X-D3(BJ) single points along a path, in PySCF (7 atoms): 300 s on 8 vCPUs (Intel Xeon).", "ωB97X-D3(BJ) relaxation of a complex, its vibrations, and single points in four functionals, in PySCF (7 atoms): 517 s on 8 vCPUs (AMD EPYC).", "CCSD(T) in a triple-zeta basis, and MP2 in that and a quadruple-zeta one, in PySCF (4 atoms): 182 s on 8 vCPUs (AMD EPYC).", "CCSD(T) in a triple-zeta basis, and MP2 in that and a quadruple-zeta one, in PySCF (3 atoms): 32 s on 4 vCPUs (AMD EPYC).", "CCSD(T) in a triple-zeta basis, and MP2 in that and a quadruple-zeta one, in PySCF (7 atoms): 1,132 s on 16 vCPUs (AMD EPYC)."]}